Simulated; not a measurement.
{"material": "F-43m BAs(111)B on R-3m NaErS₂(0001)", "family": "junctions of semiconductors and insulators", "design": {"substrate": "NaErS2", "film": "BAs", "fit": 1}, "method": "One abrupt interface between two stoichiometric slabs in vacuum, at 0 K, with the film strained to the substrate. Indices are on the axes of each space group's standard setting. Each crystal was relaxed beforehand in r²SCAN+rVV10 in VASP. The learned potential PET-MAD ranked its faces and endings, and with D3 chose the arrangement, and but for magnetic metals and some other magnets set the film's thinning and inner displacements and each slab's far face, which DFT holds as they are. r²SCAN+rVV10 in our DFT code (PAW, 480 eV, dipole correction) relaxed up to 6 Å on each side of the interface, and the same atoms of each slab alone, for up to three pairs of endings. The values are those of the pair with the highest work of separation less the cost of its two cuts, which is the potential's less what the bare slabs gain in DFT. Band edges are those of the unstrained bulk crystals in HSE06, plus any spin–orbit shift, lined up by the atoms' potentials in each slab's middle, and followed to the interface along any field there. The spin–orbit shifts of NaErS₂ and BAs are from r²SCAN in VASP. A bare slab's levels follow its field only until a band edge reaches the Fermi level, but the dipole follows it all the way, as the joined cell's levels do.", "check_against_measurements": {"summary": "The valence offsets were compared with published measurements on 103 pairs, whatever face was measured, and the conduction offsets on 40, many of them derived from measured gaps. They were 0.91 and 0.93 eV off (root mean square). Half of the valence offsets were within 0.38 eV, but 19 missed by over 1 eV, and the worst by 3.9 eV. Sorted afterwards, those with a face that is said to be made neutral by a partly filled plane, or with a warning of a field, did no better than predicting no change, and those with a gap of over 6 eV were about 1.2 eV off. The work and the dipole are unchecked. About a fifth of the library was added after this comparison: most of its magnets, ordered alloys and semimetals, every crystal of over 24 atoms, and those with Pr, Nd or a noble gas.", "properties": {"valence offset": {"bar": "missed, with a mean error in a change of 0.92 eV, against a bar of 0.35 and 1.76 for predicting no change", "least_change_taken_as_resolved": "0.95 eV"}, "conduction offset": {"bar": "missed, with a mean error in a change of 0.70 eV, against a bar of 0.35 and 1.42 for predicting no change", "least_change_taken_as_resolved": "0.95 eV"}}}, "known_limit": "Where our DFT code holds a lanthanide's 4f shell in the core, it uses pslibrary's PAW files with an added f projector. That projector was set by agreement with VASP, so a repeat in VASP isn't wholly independent. Our DFT code often warns that a k-mesh, which is shifted off Γ, lacks the crystal's symmetry. For 107 bulk crystals with that warning, the HSE06 gaps were within 0.1 eV of VASP's. Its effect on the slabs is untested.", "warnings": ["The 4f electrons of Er are held in the core, as for a trivalent atom, by pslibrary's PAW files with an added f projector that was set by agreement with VASP.", "Nothing tests how far the two crystals would react in time, or whether this interface could be grown. Other faces, endings or oxygen contents can give very different values."], "caution": "Some of these results are doubtful; see the notes after them.", "substrate": {"formula": "NaErS2", "space_group": "R-3m", "lattice_lengths_A": [3.914, 3.914, 19.637], "face": "(0001)", "cells_in_the_ending": 2, "outer_planes_before_relaxing": "Na, S₂ at 1.8 Å", "on_the_relaxed_bare_face": "each element's outermost atom lies at a depth of 0.0 Å for Na, 1.4 Å for S and 2.9 Å for Er", "hse06_gap_eV": 3.14, "r2scan_rvv10_gap_without_spin_orbit_coupling_eV": 2.64, "spin_orbit_coupling_included": true, "bare_ionisation_energy_eV": 3.63, "bare_electron_affinity_eV": 0.5}, "film": {"formula": "BAs", "space_group": "F-43m", "lattice_lengths_A": [4.78, 4.78, 4.78], "face": "(111)B", "cells_in_the_ending": 4, "outer_planes_before_relaxing": "As₃, B₄ at 0.7 Å, As₄ at 2.8 Å", "on_the_relaxed_bare_face": "each element's outermost atom lies at a depth of 0.0 Å for As and 1.0 Å for B", "note": "The lattice lengths are the unstrained crystal's, and the bare levels the strained film's.", "hse06_gap_eV": 1.75, "r2scan_rvv10_gap_without_spin_orbit_coupling_eV": 1.34, "spin_orbit_coupling_included": true, "bare_ionisation_energy_eV": null, "bare_electron_affinity_eV": null}, "fit": "8 cells of BAs(111)B on 6 of NaErS₂(0001), with [10-1] along [1-100], in 79.6 Å² and 200 atoms; the film is strained by +0.3% and +0.3% in the plane and +0.1% along its normal", "values": {"valence_offset_eV": 0.48, "conduction_offset_eV": -0.9, "work_of_separation_J_per_m2": 0.36, "shortest_distance_across_A": 2.83, "interface_dipole_eV": 2.28, "alignment": "straddling (type I), with the lower conduction edge in BAs and the higher valence edge in BAs"}, "standard_errors": {"valence_offset_eV": 0.07, "conduction_offset_eV": 0.07, "interface_dipole_eV": 0.07}, "definitions": {"valence_offset_eV": "The film's valence edge less the substrate's.", "conduction_offset_eV": "The film's conduction edge less the substrate's.", "work_of_separation_J_per_m2": "The energy to part the interface into two relaxed slabs, with the film still strained.", "shortest_distance_across_A": "The shortest distance between an atom of the substrate and one of the film.", "interface_dipole_eV": "How far joining raises the film's levels against the substrate's, from where a common vacuum level puts them.", "standard_errors": "Rough allowances for tied endings, a field in a slab, charge in r²SCAN's bands or a semimetal's gap on the k-mesh. They aren't statistical, and leave out the method's own error."}, "search": ["the learned potential PET-MAD, with D3's dispersion, relaxed 32 placings of 2 pairs of endings, and has a work of separation of 0.55 J/m² for this one", "NaErS₂(0001) is made neutral by a partly filled outer plane, and ends, before relaxing and in 2 cells of its face, in Na, S₂ at 1.8 Å", "BAs(111)B is made neutral by a partly filled outer plane, and ends, before relaxing and in 4 cells of its face, in As₃, B₄ at 0.7 Å, As₄ at 2.8 Å", "the potential has no spin, and was given Y in place of Er"], "other_endings": ["in the same DFT with BAs ending in B, As₄ at 2.1 Å, B₄ at 2.8 Å, which ranks 0.15 J/m² behind: valence offset −0.83 eV, conduction offset −2.22 eV, dipole +0.86 eV and work of separation 0.31 J/m², with a bare ionisation energy of 5.33 eV for BAs and As–Na nearest across (its joined cell's furthest atom, of B, moved 2.35 Å; less sure, for states deep in a bare slab's gap, a rearranged joined cell and a rearranged bare slab)"], "bonding": "shortest distance across 2.83 Å (As–Na, the film's atom first); contacts within 1.17 times their covalent radii and 0.7 Å of both atoms' shortest: As–Na 3.8 per nm² at 2.83–3.07 Å", "structure": {"cell_A": [[-5.871, -3.39, 0.0], [5.871, -10.169, 0.0], [0.0, 0.0, 57.6]], "symbols": "Na S S Er Er S S Na Na S S Er Er S S Na Na S S Er Er S S Na Na S S Er Er S S Na Na S S Er Er S S Na Na S S Er Er S S Na Na S S Er Er S S Na Na S S Er Er S S Na Na S S Er Er S S Na As B B B B As As As As B B B B As As As As B B B B As As As As B B B B As As As As B B B B As As As As B B B B As As As As B B B B As As As As B B B B As As As As B B B B As As As As B B B B As As As As B B B B As As As As B B B B As As As As B B B B As As As As B B B B As As As As B B B B As As As As B B B B As As As", "substrate_atoms": 72, "positions_from_the_learned_potential_A": [[-0.03, -6.79, 7.05], [-1.96, -7.91, 8.47], [-0.01, -4.52, 8.41], [1.97, -5.64, 9.95], [-1.98, -5.66, 10.0], [0.02, -6.77, 11.5], [1.94, -3.4, 11.5], [0.0, -4.52, 13.28], [-1.96, -7.91, 13.28], [-1.96, -5.65, 15.06], [1.96, -5.65, 15.06], [1.96, -3.39, 16.55], [0.0, -6.78, 16.55], [0.0, -4.52, 18.05], [-1.96, -7.91, 18.05], [1.96, -5.65, 19.83], [-1.96, -5.65, 19.83], [-0.02, -6.79, 21.56], [-3.89, -6.78, 21.56], [-1.98, -7.92, 23.17], [0.02, -4.52, 23.11], [1.94, -5.66, 24.63], [-1.94, -5.64, 24.63], [0.03, -6.82, 26.27], [-1.98, -3.41, 7.05], [-3.91, -4.52, 8.47], [3.91, -11.3, 8.41], [0.01, -2.25, 9.95], [1.93, -12.44, 10.0], [-1.94, -3.38, 11.5], [5.85, -10.18, 11.5], [-1.96, -1.13, 13.28], [-3.91, -4.52, 13.28], [-3.91, -2.26, 15.06], [0.0, -2.26, 15.06], [0.0, -0.0, 16.55], [-1.96, -3.39, 16.55], [-1.96, -1.13, 18.05], [-3.91, -4.52, 18.05], [0.0, -2.26, 19.83], [-3.91, -2.26, 19.83], [-1.97, -3.4, 21.55], [0.02, -13.55, 21.55], [-3.92, -4.53, 23.14], [3.93, -11.28, 23.09], [-0.0, -2.25, 24.57], [1.96, -12.41, 24.62], [-1.94, -3.33, 26.08], [1.93, -10.18, 7.05], [0.0, -11.3, 8.47], [1.95, -7.91, 8.41], [3.93, -9.03, 9.95], [-0.02, -9.05, 10.0], [1.97, -10.16, 11.5], [3.89, -6.79, 11.5], [1.96, -7.91, 13.28], [0.0, -11.3, 13.28], [0.0, -9.04, 15.06], [3.91, -9.04, 15.06], [3.91, -6.78, 16.55], [1.96, -10.17, 16.55], [1.96, -7.91, 18.05], [0.0, -11.3, 18.05], [3.91, -9.04, 19.83], [0.0, -9.04, 19.83], [1.93, -10.17, 21.55], [-1.95, -10.16, 21.56], [-0.03, -11.31, 23.15], [1.96, -7.9, 23.12], [3.9, -9.05, 24.59], [0.01, -9.04, 24.63], [1.99, -10.19, 26.2], [-5.55, -3.83, 50.55], [-0.55, -12.51, 49.02], [-0.55, -1.93, 49.02], [2.27, -10.61, 48.72], [-3.85, -3.83, 49.02], [-2.62, -2.15, 48.53], [-2.61, -5.5, 48.52], [-5.56, -3.83, 47.92], [0.29, -3.83, 48.52], [-2.62, -5.51, 46.31], [-2.62, -2.15, 46.31], [0.3, -3.83, 46.31], [-5.56, -3.83, 45.97], [1.31, -12.28, 45.54], [-4.56, -5.55, 45.54], [4.19, -10.61, 45.54], [-1.64, -3.83, 45.6], [-4.58, -5.53, 43.48], [1.29, -12.31, 43.48], [-1.65, -3.83, 43.48], [4.22, -10.61, 43.48], [-0.67, -12.31, 42.8], [-0.67, -2.14, 42.8], [2.27, -10.61, 42.8], [-3.61, -3.83, 42.8], [-0.67, -2.14, 40.72], [-0.67, -12.31, 40.72], [-3.61, -3.83, 40.72], [2.27, -10.61, 40.72], [-2.63, -5.53, 40.03], [-2.63, -2.14, 40.03], [0.31, -3.83, 40.03], [-5.56, -3.83, 40.03], [-2.63, -2.14, 37.96], [3.24, -8.92, 37.96], [-5.56, -3.83, 37.96], [0.31, -10.61, 37.96], [-4.58, -5.53, 37.27], [1.29, -12.31, 37.27], [-1.65, -3.83, 37.27], [4.22, -10.61, 37.27], [1.29, -12.31, 35.2], [-4.58, -5.53, 35.2], [4.22, -10.61, 35.2], [-1.65, -3.83, 35.2], [-0.67, -2.14, 34.51], [-0.67, -12.31, 34.51], [-3.61, -3.83, 34.51], [2.27, -10.61, 34.51], [-0.67, -12.31, 32.4], [-0.67, -2.14, 32.55], [2.27, -10.61, 32.4], [-3.61, -3.84, 32.4], [-2.58, -2.14, 31.75], [3.25, -8.92, 31.71], [-5.59, -3.87, 31.73], [0.29, -10.58, 31.73], [-2.65, -5.55, 29.67], [-1.76, -2.14, 29.86], [-0.13, -3.07, 29.85], [-0.14, -1.22, 29.83], [-4.56, -5.54, 28.66], [4.19, -10.59, 28.68], [-1.68, -3.91, 28.78], [0.32, -7.22, 50.55], [-0.55, -5.73, 49.02], [-0.55, -8.71, 49.02], [-3.6, -7.22, 48.72], [2.03, -7.22, 49.02], [-2.62, -8.93, 48.53], [3.26, -8.89, 48.52], [0.31, -7.22, 47.92], [0.29, -10.61, 48.52], [3.25, -8.9, 46.31], [-2.62, -8.93, 46.31], [0.3, -10.61, 46.31], [0.31, -7.22, 45.97], [1.31, -5.5, 45.54], [1.31, -8.94, 45.54], [-1.68, -7.22, 45.54], [-1.64, -10.61, 45.6], [1.29, -8.92, 43.48], [1.29, -5.53, 43.48], [-1.65, -10.61, 43.48], [-1.65, -7.22, 43.48], [-0.67, -5.53, 42.8], [-0.67, -8.92, 42.8], [-3.61, -7.22, 42.8], [2.27, -7.22, 42.8], [-0.67, -8.92, 40.72], [-0.67, -5.53, 40.72], [2.27, -7.22, 40.72], [-3.61, -7.22, 40.72], [3.24, -8.92, 40.03], [-2.63, -8.92, 40.03], [0.31, -10.61, 40.03], [0.31, -7.22, 40.03], [-2.63, -8.92, 37.96], [-2.63, -5.53, 37.96], [0.31, -7.22, 37.96], [0.31, -3.83, 37.96], [1.29, -8.92, 37.27], [1.29, -5.53, 37.27], [-1.65, -10.61, 37.27], [-1.65, -7.22, 37.27], [1.29, -5.53, 35.2], [1.29, -8.92, 35.2], [-1.65, -7.22, 35.2], [-1.65, -10.61, 35.2], [-0.67, -8.92, 34.51], [-0.67, -5.53, 34.51], [2.27, -7.22, 34.51], [-3.61, -7.22, 34.51], [-0.68, -5.53, 32.4], [-0.67, -8.92, 32.55], [-3.6, -7.23, 32.4], [2.27, -7.23, 32.39], [-2.58, -8.92, 31.73], [-2.64, -5.54, 31.72], [0.29, -7.26, 31.74], [0.29, -3.79, 31.74], [3.26, -8.92, 29.66], [-1.74, -8.93, 29.84], [-0.14, -9.85, 29.84], [-0.13, -7.98, 29.84], [1.34, -8.89, 28.73], [-1.71, -7.2, 28.69], [-1.65, -10.65, 28.65]], "relaxed_positions_A": [[-0.03, -6.79, 7.05], [-1.96, -7.91, 8.47], [-0.01, -4.52, 8.41], [1.97, -5.64, 9.95], [-1.98, -5.66, 10.0], [0.02, -6.77, 11.5], [1.94, -3.4, 11.5], [0.0, -4.52, 13.28], [-1.96, -7.91, 13.28], [-1.96, -5.65, 15.06], [1.96, -5.65, 15.06], [1.96, -3.39, 16.55], [0.0, -6.78, 16.55], [0.0, -4.52, 18.05], [-1.96, -7.91, 18.05], [1.96, -5.65, 19.83], [-1.96, -5.65, 19.83], [-0.02, -6.79, 21.6], [-3.9, -6.78, 21.6], [-1.98, -7.92, 23.16], [0.02, -4.52, 23.09], [1.93, -5.66, 24.59], [-1.94, -5.64, 24.6], [0.02, -6.82, 26.21], [-1.98, -3.41, 7.05], [-3.91, -4.52, 8.47], [3.91, -11.3, 8.41], [0.01, -2.25, 9.95], [1.93, -12.44, 10.0], [-1.94, -3.38, 11.5], [5.85, -10.18, 11.5], [-1.96, -1.13, 13.28], [-3.91, -4.52, 13.28], [-3.91, -2.26, 15.06], [0.0, -2.26, 15.06], [0.0, 0.0, 16.55], [-1.96, -3.39, 16.55], [-1.96, -1.13, 18.05], [-3.91, -4.52, 18.05], [0.0, -2.26, 19.83], [-3.91, -2.26, 19.83], [-1.97, -3.4, 21.58], [0.02, -13.54, 21.58], [-3.92, -4.53, 23.12], [3.93, -11.28, 23.07], [-0.0, -2.25, 24.53], [1.96, -12.42, 24.58], [-1.93, -3.31, 26.03], [1.93, -10.18, 7.05], [0.0, -11.3, 8.47], [1.95, -7.91, 8.41], [3.93, -9.03, 9.95], [-0.02, -9.05, 10.0], [1.97, -10.16, 11.5], [3.89, -6.79, 11.5], [1.96, -7.91, 13.28], [0.0, -11.3, 13.28], [0.0, -9.04, 15.06], [3.91, -9.04, 15.06], [3.91, -6.78, 16.55], [1.96, -10.17, 16.55], [1.96, -7.91, 18.05], [0.0, -11.3, 18.05], [3.91, -9.04, 19.83], [0.0, -9.04, 19.83], [1.94, -10.17, 21.59], [-1.95, -10.15, 21.6], [-0.03, -11.3, 23.13], [1.96, -7.9, 23.1], [3.9, -9.05, 24.56], [0.01, -9.04, 24.59], [1.97, -10.19, 26.13], [-5.55, -3.84, 50.64], [-0.55, -12.52, 49.11], [-0.55, -1.94, 49.11], [2.27, -10.62, 48.81], [-3.84, -3.84, 49.11], [-2.61, -2.16, 48.61], [-2.61, -5.51, 48.61], [-5.56, -3.84, 48.01], [0.3, -3.84, 48.61], [-2.61, -5.52, 46.4], [-2.62, -2.16, 46.4], [0.3, -3.84, 46.4], [-5.56, -3.84, 46.06], [1.31, -12.29, 45.63], [-4.56, -5.56, 45.63], [4.2, -10.62, 45.63], [-1.64, -3.84, 45.69], [-4.58, -5.54, 43.57], [1.29, -12.32, 43.57], [-1.65, -3.84, 43.57], [4.22, -10.62, 43.57], [-0.67, -12.32, 42.88], [-0.67, -2.15, 42.88], [2.27, -10.62, 42.88], [-3.6, -3.84, 42.88], [-0.67, -2.15, 40.81], [-0.67, -12.32, 40.81], [-3.6, -3.84, 40.81], [2.27, -10.62, 40.81], [-2.62, -5.54, 40.12], [-2.62, -2.15, 40.12], [0.31, -3.84, 40.12], [-5.56, -3.84, 40.12], [-2.62, -2.15, 38.05], [3.25, -8.93, 38.05], [-5.56, -3.84, 38.05], [0.31, -10.62, 38.05], [-4.58, -5.54, 37.36], [1.29, -12.32, 37.36], [-1.65, -3.84, 37.36], [4.23, -10.62, 37.36], [1.29, -12.32, 35.29], [-4.58, -5.54, 35.29], [4.22, -10.62, 35.29], [-1.65, -3.84, 35.29], [-0.67, -2.15, 34.6], [-0.67, -12.32, 34.6], [-3.6, -3.84, 34.6], [2.27, -10.62, 34.6], [-0.67, -12.32, 32.48], [-0.67, -2.15, 32.65], [2.28, -10.61, 32.48], [-3.6, -3.86, 32.48], [-2.57, -2.15, 31.85], [3.26, -8.93, 31.76], [-5.59, -3.89, 31.83], [0.28, -10.57, 31.84], [-2.64, -5.57, 29.72], [-1.71, -2.16, 29.97], [-0.15, -3.03, 29.97], [-0.18, -1.26, 29.95], [-4.56, -5.55, 28.68], [4.18, -10.6, 28.7], [-1.69, -3.91, 28.78], [0.32, -7.23, 50.64], [-0.55, -5.74, 49.11], [-0.55, -8.72, 49.11], [-3.6, -7.23, 48.81], [2.03, -7.23, 49.11], [-2.61, -8.94, 48.61], [3.26, -8.9, 48.61], [0.31, -7.23, 48.01], [0.3, -10.62, 48.61], [3.26, -8.91, 46.4], [-2.62, -8.94, 46.4], [0.3, -10.62, 46.4], [0.31, -7.23, 46.06], [1.31, -5.51, 45.63], [1.31, -8.95, 45.63], [-1.68, -7.23, 45.63], [-1.64, -10.62, 45.69], [1.29, -8.93, 43.57], [1.29, -5.54, 43.57], [-1.65, -10.62, 43.57], [-1.65, -7.23, 43.57], [-0.67, -5.54, 42.88], [-0.67, -8.93, 42.88], [-3.6, -7.23, 42.88], [2.27, -7.23, 42.88], [-0.67, -8.93, 40.81], [-0.67, -5.54, 40.81], [2.27, -7.23, 40.81], [-3.6, -7.23, 40.81], [3.25, -8.93, 40.12], [-2.62, -8.93, 40.12], [0.31, -10.62, 40.12], [0.31, -7.23, 40.12], [-2.62, -8.93, 38.05], [-2.62, -5.54, 38.05], [0.31, -7.23, 38.05], [0.31, -3.84, 38.05], [1.29, -8.93, 37.36], [1.29, -5.54, 37.36], [-1.65, -10.62, 37.36], [-1.65, -7.23, 37.36], [1.29, -5.54, 35.29], [1.29, -8.93, 35.29], [-1.65, -7.23, 35.29], [-1.65, -10.62, 35.29], [-0.67, -8.93, 34.6], [-0.67, -5.54, 34.6], [2.27, -7.23, 34.6], [-3.6, -7.23, 34.6], [-0.68, -5.54, 32.48], [-0.67, -8.93, 32.65], [-3.6, -7.23, 32.48], [2.28, -7.24, 32.47], [-2.57, -8.93, 31.83], [-2.63, -5.55, 31.77], [0.29, -7.28, 31.84], [0.28, -3.79, 31.85], [3.28, -8.94, 29.7], [-1.69, -8.9, 29.95], [-0.17, -9.82, 29.96], [-0.13, -8.03, 29.96], [1.36, -8.87, 28.75], [-1.7, -7.2, 28.72], [-1.64, -10.66, 28.67]], "largest_force_eV_per_A": 0.053}, "notes_on_the_results": {"warnings": ["NaErS₂'s bare levels, and so the dipole, are those of its partly filled plane, and may be far from a real surface's. So may the line-up, where the crystals hardly bond.", "The slab of BAs carries a field, by which its levels are put 0.49 eV higher at the interface than in its middle. The values are less sure for that.", "Alone, the slab of BAs has states deep in its gap, as a face that isn't fully reconstructed does. Its bare levels, the dipole and the work may therefore be far from a real surface's, and so may the line-up where the crystals hardly bond.", "The joined cell has next to no gap in r²SCAN, so the offsets depend on how the states there are filled."], "why_null": "Values of bare_ionisation_energy_eV and bare_electron_affinity_eV that aren't known to be sound are left out."}, "run_times": ["structure search with the learned potential PET-MAD and D3 (200 atoms): 453 s on 16 vCPUs (AMD EPYC).", "r²SCAN+rVV10 potentials and edges of a bulk crystal in our DFT code, 2 runs (2 to 4 atoms): 4 to 5 s each on 16 vCPUs (AMD EPYC).", "HSE06 band edges of a bulk crystal in our DFT code (4 atoms): 14 s on 16 vCPUs (AMD EPYC).", "HSE06 band edges of a bulk crystal in our DFT code (2 atoms): 8 s on 16 vCPUs (Intel Xeon).", "r²SCAN+rVV10 relaxation of a slab in our DFT code, 5 runs (72 to 200 atoms): 156 to 3,727 s each on 16 vCPUs (Intel Xeon).", "r²SCAN+rVV10 single point of a slab in our DFT code, 5 runs (72 to 200 atoms): 51 to 868 s each on 16 vCPUs (Intel Xeon).", "HSE06 band edges of NaErS₂, at listed points and over the zone, in our DFT code (4 atoms): 7 s on 16 vCPUs (Intel Xeon).", "HSE06 band edges of BAs, at listed points and over the zone, in our DFT code (2 atoms): 9 s on 16 vCPUs (AMD EPYC)."]}